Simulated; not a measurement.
{"material": "P6₃/mmc Ti₃Al(10-10) on I4₁/amd TiO₂(101)", "family": "metals on semiconductors and insulators", "design": {"substrate": "TiO2 I4_1/amd", "film": "Ti3Al", "fit": 1}, "method": "One abrupt interface between two stoichiometric slabs in vacuum, at 0 K, with the film strained to the substrate. Indices are on the axes of each space group's standard setting. Each crystal was relaxed beforehand in r²SCAN+rVV10 in VASP. The learned potential PET-MAD ranked its faces and endings, and with D3 chose the arrangement, and but for magnetic metals and some other magnets set the film's thinning and inner displacements and each slab's far face, which DFT holds as they are. r²SCAN+rVV10 in our DFT code (PAW, 480 eV, dipole correction) relaxed up to 6 Å on each side of the interface, and the same atoms of each slab alone, for up to three pairs of endings. The values are those of the pair with the highest work of separation less the cost of its two cuts, which is the potential's less what the bare slabs gain in DFT. Band edges are those of the unstrained bulk crystals in HSE06, plus any spin–orbit shift from r²SCAN in VASP, lined up by the atoms' potentials in each slab's middle, and followed to the interface along any field there.", "check_against_measurements": {"summary": "The barriers were compared with published measurements on 249 pairs, whatever face was measured and with a pair's two barriers related by its measured gap, and were 0.45 eV off for electrons and 0.53 for holes (root mean square), with the largest misses on wide gaps. Their differences between two substrates under one metal beat predicting none, though for electrons only narrowly without the gaps of over 5 eV, but those between two metals on one substrate didn't: they were 0.44 eV off against 0.38, though 70% of those measured at 0.2 eV or more had the right sign. The works were compared with those of 62 pairs, mostly from liquid drops on ceramics or glass and then raised by 28% (the median by which the solid metals' calculated surface energies exceed their liquids' measured surface tensions), and were 0.76 J/m² too high on average, most of all on nitrides, SiC and diamond, and their differences were worse than predicting none (1.04 against 0.54 J/m²). The dipole is unchecked. Where two metals' barriers were calculated to differ by 0.65 eV or more, the measured difference was typically a third of that, so a ranking of metals is the calculation's, and may not hold in real contacts. The 25 electron barriers that were calculated at 0.6 eV or less, with 1.5 eV or more for holes, were 0.5 eV too low on average. About a fifth of the library was added after this comparison: most of its magnets, ordered alloys and semimetals, every crystal of over 24 atoms, and those with Pr, Nd or a noble gas. Eleven electron barriers with those metals, seven of them Cr's, were then 0.77 eV off, or 0.43 without Cr on BN, which was 2.2 eV too low. Three more were stopped unfinished.", "properties": {"electron barrier": {"bar": "missed, with an error in a change of substrate of 0.63 eV, against a bar of 0.40 and 1.31 for predicting no change", "least_change_taken_as_resolved": "0.65 eV"}, "hole barrier": {"bar": "missed, with an error in a change of substrate of 0.80 eV, against a bar of 0.40 and 1.71 for predicting no change", "least_change_taken_as_resolved": "0.8 eV"}}, "failed": {"a barrier's change between two metals on one substrate": "an error of 0.44 eV, against a bar of 0.40 and 0.38 for predicting no change", "work of separation": "an error in a change of 1.04 J/m², against a bar of 0.45 and 0.54 for predicting no change"}}, "known_limit": "Against measurements of liquid metals on crystals with a gap, this method's works of separation did worse than predicting no change. They are those of ideal, clean faces, and can be many times the measured ones, above all on diamond, SiC and nitrides. Our DFT code often warns that a k-mesh, which is shifted off Γ, lacks the crystal's symmetry. For 107 bulk crystals with that warning, the HSE06 gaps were within 0.1 eV of VASP's. Its effect on the slabs is untested.", "warnings": ["Nothing tests how far the two crystals would react in time, or whether this interface could be grown. Other faces, endings or oxygen contents can give very different values."], "caution": "Some of these results are doubtful; see the notes after them.", "substrate": {"formula": "TiO2", "space_group": "I4_1/amd", "lattice_lengths_A": [3.785, 3.785, 9.516], "face": "(101)", "cells_in_the_ending": 1, "outer_planes_before_relaxing": "O, TiO at 0.8 Å, TiO at 1.5 Å, O at 2.3 Å", "on_the_relaxed_bare_face": "each element's outermost atom lies at a depth of 0.0 Å for O and 0.8 Å for Ti", "hse06_gap_eV": 3.59, "r2scan_rvv10_gap_without_spin_orbit_coupling_eV": 2.48, "spin_orbit_coupling_included": false, "bare_ionisation_energy_eV": 8.53, "bare_electron_affinity_eV": 4.94}, "film": {"formula": "Ti3Al", "space_group": "P6_3/mmc", "lattice_lengths_A": [5.74, 5.74, 4.624], "face": "(10-10)", "cells_in_the_ending": 1, "outer_planes_before_relaxing": "Ti₂, TiAl at 0.8 Å, TiAl at 2.5 Å", "on_the_relaxed_bare_face": "each element's outermost atom lies at a depth of 0.0 Å for Ti and 0.7 Å for Al", "note": "The lattice lengths are the unstrained crystal's, and the bare levels the strained film's.", "bare_work_function_eV": 3.48}, "fit": "3 cells of Ti₃Al(10-10) on 4 of TiO₂(101), with [1-210] along [1-1-1], in 77.5 Å² and 216 atoms; the film is strained by +2.5% and −5.0% in the plane and +1.9% along its normal", "values": {"electron_barrier_eV": 0.09, "hole_barrier_eV": 3.5, "work_of_separation_J_per_m2": 2.56, "shortest_distance_across_A": 1.94, "interface_dipole_eV": -1.55}, "standard_errors": {"work_of_separation_J_per_m2": 0.08, "electron_barrier_eV": 0.2, "hole_barrier_eV": 0.2, "interface_dipole_eV": 0.37, "shortest_distance_across_A": 0.06}, "definitions": {"electron_barrier_eV": "The substrate's conduction edge less the Fermi level.", "hole_barrier_eV": "The Fermi level less the substrate's valence edge.", "work_of_separation_J_per_m2": "The energy to part the interface into two relaxed slabs, with the film still strained.", "shortest_distance_across_A": "The shortest distance between an atom of the substrate and one of the film.", "interface_dipole_eV": "How far joining raises the film's levels against the substrate's, from where a common vacuum level puts them.", "standard_errors": "Rough allowances for tied endings, a field in a slab, charge in r²SCAN's bands or a semimetal's gap on the k-mesh. They aren't statistical, and leave out the method's own error."}, "search": ["the learned potential PET-MAD, with D3's dispersion, relaxed 32 placings of 2 pairs of endings, and has a work of separation of 2.90 J/m² for this one", "TiO₂ ends, before relaxing and in one cell of its face, in O, TiO at 0.8 Å, TiO at 1.5 Å, O at 2.3 Å", "Ti₃Al ends, before relaxing and in one cell of its face, in Ti₂, TiAl at 0.8 Å, TiAl at 2.5 Å"], "other_endings": ["in the same DFT with Ti₃Al ending in TiAl, Ti₂ at 0.8 Å, Ti₂ at 2.5 Å, which ranks 0.04 J/m² behind: electron barrier 0.08 eV, hole barrier 3.51 eV, dipole −0.91 eV and work of separation 2.39 J/m², with a bare work function of 4.11 eV for Ti₃Al and Al–O nearest across (its joined cell's furthest atom, of O, moved 0.91 Å; less sure, for charge in r²SCAN's own bands and the start of a reaction or of mixing)", "another pair of endings ties with the first, in this ranking or in the potential's alone, so its values could have come first"], "bonding": "shortest distance across 1.94 Å (Ti–O, the film's atom first); contacts within 1.17 times their covalent radii and 0.7 Å of both atoms' shortest: Ti–O 20.6 per nm² at 1.94–2.31 Å, Ti–Ti 1.3 per nm² at 2.68 Å, Al–Ti 1.3 per nm² at 2.85 Å", "structure": {"cell_A": [[1.893, 5.121, 0.0], [-13.249, 5.121, 0.0], [0.0, 0.0, 48.0]], "symbols": "O Ti O O Ti O O Ti O O Ti O O Ti O O Ti O O Ti O O Ti O O Ti O O Ti O O Ti O O Ti O O Ti O O Ti O O Ti O O Ti O O Ti O O Ti O O Ti O O Ti O O Ti O O Ti O O Ti O O Ti O O Ti O O Ti O O Ti O O Ti O O Ti O O Ti O O Ti O O Ti O O Ti O O Ti O O Ti O O Ti O O Ti O O Ti O O Ti O O Ti O O Ti O O Ti O O Ti O O Ti O O Ti O O Ti O O Ti O O Ti O Ti Ti Al Ti Ti Al Ti Ti Ti Ti Al Ti Ti Al Ti Ti Ti Ti Al Ti Ti Al Ti Ti Ti Ti Al Ti Ti Al Ti Ti Ti Ti Al Ti Ti Al Ti Ti Ti Ti Al Ti Ti Al Ti Ti Ti Ti Al Ti Ti Al Ti Ti Ti Ti Al Ti Ti Al Ti Ti Ti Ti Al Ti Ti Al Ti Ti", "substrate_atoms": 144, "positions_from_the_learned_potential_A": [[-9.47, 6.07, 6.72], [-9.47, 7.68, 7.57], [-7.57, 8.18, 7.35], [-11.36, 4.52, 8.12], [-9.47, 4.89, 8.14], [-9.47, 6.75, 9.08], [-9.46, 4.5, 10.18], [-9.46, 6.26, 10.97], [-7.57, 6.66, 11.1], [-9.46, 8.14, 11.66], [-7.57, 8.51, 11.8], [-9.46, 5.23, 12.54], [-7.57, 8.17, 13.71], [-9.46, 4.9, 14.44], [-7.57, 5.26, 14.59], [-9.46, 6.74, 15.17], [-7.57, 7.11, 15.32], [-9.46, 3.83, 16.05], [-7.57, 6.77, 17.22], [-7.57, 8.62, 17.96], [-9.46, 8.99, 18.1], [-9.46, 5.34, 18.69], [-7.57, 5.71, 18.84], [-7.57, 7.55, 19.57], [-7.57, 5.38, 20.74], [-7.57, 7.22, 21.47], [-9.46, 7.61, 21.62], [-9.46, 3.92, 22.26], [-9.47, 9.44, 22.38], [-7.77, 6.16, 23.1], [-9.46, 9.02, 24.4], [-7.59, 5.86, 24.85], [-9.4, 5.84, 25.75], [-7.53, 7.58, 25.87], [-9.5, 7.98, 26.25], [-11.73, 4.77, 26.93], [-5.68, 6.07, 6.72], [-5.68, 7.68, 7.57], [-5.68, 3.06, 7.35], [-7.57, 4.52, 8.12], [-5.69, 4.89, 8.14], [-5.68, 6.75, 9.08], [-5.68, 4.5, 10.18], [-5.67, 6.26, 10.97], [-3.79, 6.66, 11.1], [-7.57, 3.02, 11.66], [-5.68, 3.39, 11.8], [-5.68, 5.23, 12.54], [-5.68, 3.05, 13.71], [-5.68, 4.9, 14.44], [-3.79, 5.26, 14.59], [-5.68, 6.74, 15.17], [-3.79, 7.11, 15.32], [-5.68, 3.83, 16.05], [-3.79, 6.77, 17.22], [-5.68, 3.5, 17.96], [-7.57, 3.86, 18.1], [-5.68, 5.34, 18.69], [-3.79, 5.71, 18.84], [-5.68, 2.43, 19.57], [-3.79, 5.38, 20.74], [-3.79, 7.22, 21.47], [-5.7, 7.54, 21.69], [-5.71, 3.94, 22.17], [-7.59, 4.28, 22.29], [-3.8, 6.1, 23.09], [-7.51, 3.96, 24.34], [-3.78, 5.54, 24.92], [-5.71, 5.92, 25.11], [-3.74, 7.26, 26.06], [-5.59, 7.79, 25.64], [-7.6, 3.7, 27.25], [-0.0, 0.95, 6.72], [-0.0, 2.56, 7.57], [-11.36, 8.18, 7.35], [-0.0, 4.52, 8.12], [-11.36, 10.01, 8.14], [-0.0, 1.63, 9.08], [-11.36, 9.62, 10.18], [0.0, 1.14, 10.97], [-11.36, 6.66, 11.1], [-0.0, 3.02, 11.66], [-11.36, 8.51, 11.8], [-0.0, 0.11, 12.54], [-11.36, 8.17, 13.71], [-11.36, 10.02, 14.44], [-11.36, 5.26, 14.59], [-0.0, 1.62, 15.17], [-11.36, 7.11, 15.32], [-11.36, 8.95, 16.05], [-11.36, 6.77, 17.22], [-11.36, 8.62, 17.96], [0.0, 3.86, 18.1], [-0.0, 0.22, 18.69], [-11.36, 5.71, 18.84], [-11.36, 7.55, 19.57], [-11.36, 5.38, 20.74], [-11.36, 7.22, 21.47], [0.02, 2.45, 21.65], [-11.34, 9.07, 22.24], [0.01, 4.31, 22.3], [-11.24, 6.13, 23.18], [-0.0, 3.89, 24.24], [-11.34, 5.63, 25.01], [0.04, 0.99, 25.22], [-11.48, 7.72, 26.12], [-0.19, 2.93, 25.9], [-0.08, 4.74, 26.77], [-1.9, 6.07, 6.72], [-3.79, 2.56, 7.57], [-1.89, 3.06, 7.35], [-3.79, 4.52, 8.12], [-1.9, 4.89, 8.14], [-3.79, 1.63, 9.08], [-1.89, 4.5, 10.18], [-1.89, 6.26, 10.97], [-1.89, 1.54, 11.1], [-3.79, 3.02, 11.66], [-1.89, 3.39, 11.8], [-1.89, 5.23, 12.54], [-1.89, 3.05, 13.71], [-1.89, 4.9, 14.44], [0.0, 5.26, 14.59], [-3.79, 1.62, 15.17], [-1.89, 1.99, 15.32], [-1.89, 3.83, 16.05], [-1.89, 1.65, 17.22], [-1.89, 3.5, 17.96], [-3.79, 3.86, 18.1], [-1.89, 5.34, 18.69], [0.0, 5.71, 18.84], [-1.89, 2.43, 19.57], [0.0, 5.38, 20.74], [-1.89, 2.1, 21.47], [-3.79, 2.43, 21.62], [-1.89, 3.94, 22.19], [-3.78, 4.3, 22.25], [-1.85, 1.02, 23.09], [-3.85, 3.78, 24.15], [0.07, 5.67, 24.92], [-1.88, 5.94, 25.07], [-1.97, 2.25, 26.07], [-3.8, 2.67, 25.67], [-3.68, 4.48, 26.63], [-9.61, 8.41, 41.28], [-10.48, 6.07, 41.28], [-8.79, 3.83, 40.54], [-7.84, 6.38, 40.31], [-11.0, 4.68, 38.99], [-10.05, 7.24, 38.8], [-7.36, 7.66, 37.93], [-8.32, 5.11, 37.93], [-10.53, 5.97, 36.32], [-9.57, 8.51, 36.32], [-7.84, 6.38, 35.44], [-8.79, 3.82, 35.33], [-10.05, 7.24, 33.87], [-11.0, 4.68, 33.76], [-8.31, 5.09, 32.89], [-7.37, 7.67, 32.89], [-9.57, 8.52, 31.35], [-10.54, 5.93, 31.31], [-8.78, 3.82, 30.43], [-7.83, 6.35, 30.32], [-10.87, 4.56, 28.82], [-9.94, 7.22, 28.93], [-7.31, 7.63, 27.9], [-8.67, 5.31, 27.61], [-0.78, 5.0, 41.28], [-1.65, 2.65, 41.28], [0.05, 0.41, 40.54], [0.99, 2.97, 40.31], [-2.16, 1.26, 38.99], [-1.22, 3.83, 38.8], [1.47, 4.25, 37.93], [0.51, 1.7, 37.93], [-1.69, 2.55, 36.32], [-0.74, 5.09, 36.32], [0.99, 2.97, 35.44], [0.04, 0.41, 35.33], [-1.22, 3.82, 33.87], [-2.16, 1.26, 33.76], [0.52, 1.68, 32.89], [1.46, 4.26, 32.89], [-0.72, 5.11, 31.23], [-1.7, 2.54, 31.19], [0.02, 0.41, 30.22], [1.03, 2.94, 30.23], [-1.91, 1.26, 28.09], [-1.13, 3.82, 28.83], [-11.63, 9.22, 27.66], [-12.23, 6.55, 27.73], [-5.2, 6.71, 41.28], [-6.07, 4.36, 41.28], [-4.37, 2.12, 40.54], [-3.42, 4.68, 40.31], [-6.58, 2.97, 38.99], [-5.63, 5.53, 38.8], [-2.95, 5.95, 37.93], [-3.9, 3.41, 37.93], [-6.11, 4.26, 36.32], [-5.16, 6.8, 36.32], [-3.42, 4.68, 35.44], [-4.37, 2.12, 35.33], [-5.63, 5.53, 33.87], [-6.58, 2.97, 33.76], [-3.9, 3.39, 32.89], [-2.95, 5.97, 32.89], [-5.19, 6.86, 31.32], [-6.09, 4.24, 31.3], [-4.39, 2.09, 30.43], [-3.47, 4.74, 30.35], [-6.59, 3.01, 28.85], [-5.66, 5.62, 28.85], [-3.06, 6.07, 27.79], [-3.81, 3.43, 28.26]], "relaxed_positions_A": [[-9.47, 6.07, 6.72], [-9.47, 7.68, 7.57], [-7.57, 8.18, 7.35], [-11.36, 4.52, 8.12], [-9.47, 4.89, 8.14], [-9.47, 6.75, 9.08], [-9.46, 4.5, 10.18], [-9.46, 6.26, 10.97], [-7.57, 6.66, 11.1], [-9.46, 8.14, 11.66], [-7.57, 8.51, 11.8], [-9.46, 5.23, 12.54], [-7.57, 8.17, 13.71], [-9.46, 4.9, 14.44], [-7.57, 5.26, 14.59], [-9.46, 6.74, 15.17], [-7.57, 7.11, 15.32], [-9.46, 3.83, 16.05], [-7.57, 6.77, 17.22], [-7.57, 8.62, 17.96], [-9.46, 8.99, 18.1], [-9.46, 5.34, 18.69], [-7.57, 5.71, 18.84], [-7.57, 7.55, 19.57], [-7.57, 5.38, 20.74], [-7.57, 7.22, 21.47], [-9.46, 7.61, 21.63], [-9.46, 3.92, 22.27], [-9.46, 9.43, 22.37], [-7.73, 6.16, 23.1], [-9.47, 9.02, 24.43], [-7.57, 5.86, 24.86], [-9.43, 5.85, 25.76], [-7.54, 7.52, 25.92], [-9.52, 7.98, 26.25], [-11.78, 4.78, 26.95], [-5.68, 6.07, 6.72], [-5.68, 7.68, 7.57], [-5.68, 3.06, 7.35], [-7.57, 4.52, 8.12], [-5.69, 4.89, 8.14], [-5.68, 6.75, 9.08], [-5.68, 4.5, 10.18], [-5.67, 6.26, 10.97], [-3.79, 6.66, 11.1], [-7.57, 3.02, 11.66], [-5.68, 3.39, 11.8], [-5.68, 5.23, 12.54], [-5.68, 3.05, 13.71], [-5.68, 4.9, 14.44], [-3.79, 5.26, 14.59], [-5.68, 6.74, 15.17], [-3.79, 7.11, 15.32], [-5.68, 3.83, 16.05], [-3.79, 6.77, 17.22], [-5.68, 3.5, 17.96], [-7.57, 3.86, 18.1], [-5.68, 5.34, 18.69], [-3.79, 5.71, 18.84], [-5.68, 2.43, 19.57], [-3.79, 5.38, 20.74], [-3.79, 7.22, 21.47], [-5.69, 7.55, 21.7], [-5.7, 3.95, 22.19], [-7.58, 4.28, 22.29], [-3.77, 6.12, 23.09], [-7.53, 3.95, 24.35], [-3.79, 5.52, 24.92], [-5.69, 5.88, 25.15], [-3.74, 7.28, 26.05], [-5.58, 7.76, 25.65], [-7.62, 3.7, 27.26], [-0.0, 0.95, 6.72], [-0.0, 2.56, 7.57], [-11.36, 8.18, 7.35], [-0.0, 4.52, 8.12], [-11.36, 10.01, 8.14], [-0.0, 1.63, 9.08], [-11.36, 9.62, 10.18], [0.0, 1.14, 10.97], [-11.36, 6.66, 11.1], [0.0, 3.02, 11.66], [-11.36, 8.51, 11.8], [0.0, 0.11, 12.54], [-11.36, 8.17, 13.71], [-11.36, 10.02, 14.44], [-11.36, 5.26, 14.59], [0.0, 1.62, 15.17], [-11.36, 7.11, 15.32], [-11.36, 8.95, 16.05], [-11.36, 6.77, 17.22], [-11.36, 8.62, 17.96], [0.0, 3.86, 18.1], [0.0, 0.22, 18.69], [-11.36, 5.71, 18.84], [-11.36, 7.55, 19.57], [-11.36, 5.38, 20.74], [-11.36, 7.22, 21.47], [0.02, 2.44, 21.66], [-11.34, 9.07, 22.25], [0.01, 4.3, 22.3], [-11.25, 6.13, 23.2], [0.04, 3.9, 24.25], [-11.34, 5.63, 25.03], [0.03, 1.0, 25.24], [-11.47, 7.68, 26.17], [-0.17, 2.9, 25.85], [-0.04, 4.73, 26.76], [-1.9, 6.07, 6.72], [-3.79, 2.56, 7.57], [-1.89, 3.06, 7.35], [-3.79, 4.52, 8.12], [-1.9, 4.89, 8.14], [-3.79, 1.63, 9.08], [-1.89, 4.5, 10.18], [-1.89, 6.26, 10.97], [-1.89, 1.54, 11.1], [-3.79, 3.02, 11.66], [-1.89, 3.39, 11.8], [-1.89, 5.23, 12.54], [-1.89, 3.05, 13.71], [-1.89, 4.9, 14.44], [0.0, 5.26, 14.59], [-3.79, 1.62, 15.17], [-1.89, 1.99, 15.32], [-1.89, 3.83, 16.05], [-1.89, 1.65, 17.22], [-1.89, 3.5, 17.96], [-3.79, 3.86, 18.1], [-1.89, 5.34, 18.69], [0.0, 5.71, 18.84], [-1.89, 2.43, 19.57], [0.0, 5.38, 20.74], [-1.89, 2.1, 21.47], [-3.79, 2.44, 21.6], [-1.89, 3.93, 22.2], [-3.78, 4.29, 22.25], [-1.88, 1.03, 23.11], [-3.84, 3.78, 24.13], [0.04, 5.69, 24.92], [-1.88, 5.9, 25.16], [-1.96, 2.27, 26.08], [-3.79, 2.66, 25.64], [-3.69, 4.48, 26.62], [-9.61, 8.42, 41.33], [-10.48, 6.07, 41.33], [-8.79, 3.83, 40.58], [-7.84, 6.39, 40.36], [-10.99, 4.68, 39.03], [-10.05, 7.24, 38.85], [-7.36, 7.67, 37.98], [-8.32, 5.12, 37.98], [-10.53, 5.97, 36.36], [-9.57, 8.51, 36.36], [-7.84, 6.39, 35.49], [-8.79, 3.83, 35.38], [-10.05, 7.24, 33.92], [-10.99, 4.68, 33.81], [-8.31, 5.1, 32.93], [-7.37, 7.68, 32.93], [-9.57, 8.52, 31.37], [-10.53, 5.93, 31.34], [-8.77, 3.81, 30.47], [-7.85, 6.34, 30.35], [-10.87, 4.58, 28.85], [-9.95, 7.22, 28.96], [-7.34, 7.62, 27.93], [-8.69, 5.3, 27.64], [-0.78, 5.0, 41.33], [-1.65, 2.66, 41.33], [0.05, 0.41, 40.58], [0.99, 2.97, 40.36], [-2.16, 1.27, 39.03], [-1.22, 3.83, 38.85], [1.47, 4.25, 37.98], [0.51, 1.7, 37.98], [-1.69, 2.56, 36.36], [-0.74, 5.1, 36.36], [0.99, 2.97, 35.49], [0.05, 0.41, 35.38], [-1.22, 3.83, 33.92], [-2.16, 1.26, 33.81], [0.52, 1.68, 32.93], [1.46, 4.26, 32.93], [-0.73, 5.09, 31.3], [-1.68, 2.55, 31.28], [0.02, 0.42, 30.28], [1.03, 2.95, 30.26], [-1.99, 1.27, 28.16], [-1.16, 3.81, 28.86], [-11.66, 9.23, 27.68], [-12.27, 6.57, 27.79], [-5.2, 6.71, 41.33], [-6.07, 4.36, 41.33], [-4.37, 2.12, 40.58], [-3.42, 4.68, 40.36], [-6.58, 2.98, 39.03], [-5.63, 5.54, 38.85], [-2.95, 5.96, 37.98], [-3.9, 3.41, 37.98], [-6.11, 4.26, 36.36], [-5.16, 6.8, 36.36], [-3.42, 4.68, 35.49], [-4.37, 2.12, 35.38], [-5.63, 5.53, 33.92], [-6.58, 2.97, 33.81], [-3.89, 3.39, 32.93], [-2.95, 5.97, 32.93], [-5.18, 6.85, 31.35], [-6.1, 4.25, 31.34], [-4.37, 2.09, 30.47], [-3.46, 4.73, 30.36], [-6.58, 3.03, 28.87], [-5.67, 5.62, 28.88], [-3.13, 6.1, 27.79], [-3.85, 3.43, 28.24]], "largest_force_eV_per_A": 0.068}, "notes_on_the_results": {"warnings": ["The Fermi level has reached r²SCAN's own conduction band, whose carriers hold it back, so the barriers are less sure. The edges are read just behind the relaxed atoms.", "The joined cell has rearranged, moving an atom of O in TiO₂ by 1.2 Å, and another search could end elsewhere.", "The crystals have begun to react or mix, and the values include that. These atoms have lost at least half of their shortest bonds to their own crystal, and are bonded to the other: 1 O of TiO₂ (from Ti to Ti)."]}, "run_times": ["structure search with the learned potential PET-MAD and D3 (216 atoms): 648 s on 16 vCPUs (AMD EPYC).", "r²SCAN+rVV10 potentials and edges of a bulk crystal in our DFT code (6 atoms): 7 s on 16 vCPUs (Intel Xeon).", "HSE06 band edges of a bulk crystal in our DFT code (6 atoms): 8 s on 16 vCPUs (AMD EPYC).", "r²SCAN+rVV10 relaxation of a slab in our DFT code, 5 runs (72 to 216 atoms): 85 to 2,131 s each on 16 vCPUs (AMD EPYC).", "r²SCAN+rVV10 single point of a slab in our DFT code, 5 runs (72 to 216 atoms): 52 to 418 s each on 16 vCPUs (AMD EPYC)."]}